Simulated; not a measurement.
{"material": "A monolayer of SnS, of SnS's type, at +4% strain along x (with y held), with 180° walls", "series": ["180° walls in a monolayer of SnS: the strain along x (with y held) changes"], "method": "Plane-wave PAW DFT in VASP, with static nuclei and no spin or spin–orbit coupling, for a free-standing layer. The layer's type of structure is assumed, and it may never have been made in that form. Stripes of the two polarities, with two uncharged walls along the first lattice vector, are relaxed in r²SCAN+rVV10, PBEsol and LDA, each on its own uniform layer's lattice, at 400 eV and 8×1 k-points in the wider cell. The starts aren't shaken, so a wall may be at a minimum or at the top of its barrier to motion, and no reconstruction was searched for. The FFT grids are set by hand, so that compared runs share them, and VASP warns wherever one is under its accurate size.", "definitions": "The layer has two puckered planes, in a rectangular cell of 4 atoms. Its polar shift is the metals' along x (armchair), against the chalcogens that they face across the layer. A wall's energy is half the stripes' over the uniform layer's in the same cell, per length, and is negative if stripes are preferred. It's a lone wall's only where the stripes reach nearly the whole uniform shift. Its width is twice the uniform shift over the steepest gradient between rows, and so can't be much under their spacing.", "known_errors": ["These walls weren't checked against measurements. Their energy follows the depth of the polar well, which differs widely between the methods."], "walls that start on a row with an upper metal, in a period of 6 cells": {"energy_of_a_wall_meV_per_A": {"r²SCAN+rVV10": 83.87, "PBEsol": 21.96, "LDA": 16.87}, "share_of_the_uniform_shift_that_the_stripes_reach": {"r²SCAN+rVV10": 1.02, "PBEsol": 0.65, "LDA": 0.22}, "r²SCAN+rVV10": {"distance_between_walls_A": 11.9, "polar_shift_of_each_row_A": [0.0, 0.411, 0.531, 0.532, 0.531, 0.411, 0.0, -0.411, -0.531, -0.532, -0.531, -0.411], "polar_shift_with_no_walls_A": 0.523}}, "walls that start on a row with an upper metal, in a period of 10 cells": {"energy_of_a_wall_meV_per_A": {"r²SCAN+rVV10": 83.85, "PBEsol": 23.74, "LDA": 19.86}, "width_A": {"r²SCAN+rVV10": 5.1, "PBEsol": 9.2, "LDA": 10.6}, "share_of_the_uniform_shift_that_the_stripes_reach": {"r²SCAN+rVV10": 1.01, "PBEsol": 0.97, "LDA": 0.94}, "r²SCAN+rVV10": {"distance_between_walls_A": 19.8, "polar_shift_of_each_row_A": [0.0, 0.411, 0.531, 0.527, 0.521, 0.521, 0.521, 0.527, 0.531, 0.411, 0.0, -0.411, -0.531, -0.527, -0.521, -0.521, -0.521, -0.527, -0.531, -0.411], "polar_shift_with_no_walls_A": 0.523}}, "walls that start between two rows, in a period of 6 cells": {"energy_of_a_wall_meV_per_A": {"r²SCAN+rVV10": 77.79, "PBEsol": 21.96, "LDA": 16.87}, "share_of_the_uniform_shift_that_the_stripes_reach": {"r²SCAN+rVV10": 1.02, "PBEsol": 0.63, "LDA": 0.23}, "r²SCAN+rVV10": {"distance_between_walls_A": 11.9, "polar_shift_of_each_row_A": [-0.379, 0.379, 0.435, 0.533, 0.533, 0.435, 0.379, -0.379, -0.435, -0.533, -0.533, -0.435], "polar_shift_with_no_walls_A": 0.523}}, "walls that start between two rows, in a period of 10 cells": {"energy_of_a_wall_meV_per_A": {"r²SCAN+rVV10": 77.77, "PBEsol": 23.75, "LDA": 19.85}, "width_A": {"r²SCAN+rVV10": 2.9, "PBEsol": 8.3, "LDA": 9.8}, "share_of_the_uniform_shift_that_the_stripes_reach": {"r²SCAN+rVV10": 1.02, "PBEsol": 0.96, "LDA": 0.93}, "r²SCAN+rVV10": {"distance_between_walls_A": 19.8, "polar_shift_of_each_row_A": [-0.38, 0.38, 0.437, 0.534, 0.522, 0.521, 0.521, 0.522, 0.534, 0.437, 0.38, -0.38, -0.437, -0.534, -0.522, -0.521, -0.521, -0.522, -0.534, -0.437], "polar_shift_with_no_walls_A": 0.523}}, "lower_wall_in_the_wider_stripes": {"r²SCAN+rVV10": "between two rows", "PBEsol": "too close to tell", "LDA": "too close to tell"}, "methods_agree_on_its_energy's_sign": "yes", "r²SCAN+rVV10_structure_of_the_wider_stripes_with_walls_between_two_rows": {"cell_A": [[4.5093, 0.0, 0.0], [0.0, 39.6473, 0.0], [0.0, 0.0, 17.0]], "fractional_positions": {"Sn": "0.9437 0.9986 0.5866; 0.6473 0.0514 0.4134; 0.1604 0.0998 0.5826; 0.6812 0.1509 0.4126; 0.1839 0.1999 0.5850; 0.6836 0.2504 0.4136; 0.1836 0.2996 0.5864; 0.6839 0.3501 0.4150; 0.1812 0.3991 0.5874; 0.6604 0.4502 0.4174; 0.1473 0.4986 0.5866; 0.4437 0.5514 0.4134; 0.9305 0.5998 0.5826; 0.4097 0.6509 0.4126; 0.9070 0.6999 0.5850; 0.4074 0.7504 0.4136; 0.9074 0.7996 0.5864; 0.4070 0.8501 0.4150; 0.9097 0.8991 0.5874; 0.4305 0.9502 0.4174", "S": "0.5631 0.0506 0.5609; 0.0278 0.9994 0.4391; 0.5627 0.1498 0.5603; 0.0634 0.1001 0.4338; 0.5681 0.2499 0.5618; 0.0681 0.2004 0.4367; 0.5681 0.3496 0.5633; 0.0681 0.3001 0.4382; 0.5634 0.4499 0.5662; 0.0627 0.4002 0.4397; 0.5278 0.5506 0.5609; 0.0631 0.4994 0.4391; 0.5282 0.6498 0.5603; 0.0276 0.6001 0.4338; 0.5228 0.7499 0.5618; 0.0228 0.7004 0.4367; 0.5228 0.8496 0.5633; 0.0228 0.8001 0.4382; 0.5276 0.9499 0.5662; 0.0282 0.9002 0.4397"}}, "run_times": ["r²SCAN+rVV10 relaxation in VASP, 2 runs (4 atoms): 491 to 1,069 s each on 16 vCPUs (AMD EPYC).", "r²SCAN+rVV10 relaxation in VASP, 2 runs (4 atoms): 411 to 1,038 s each on 8 vCPUs (AMD EPYC, Intel Xeon).", "r²SCAN+rVV10 relaxation in VASP, 12 runs (24 to 40 atoms): 289 to 4,686 s each on 32 vCPUs (AMD EPYC, Intel Xeon).", "PBEsol relaxation in VASP, 4 runs (4 atoms): 75 to 409 s each on 8 vCPUs (AMD EPYC, Intel Xeon).", "PBEsol relaxation in VASP, 8 runs (24 to 40 atoms): 143 to 2,091 s each on 32 vCPUs (AMD EPYC, Intel Xeon).", "LDA relaxation in VASP, 4 runs (4 atoms): 89 to 416 s each on 8 vCPUs (AMD EPYC, Intel Xeon).", "LDA relaxation in VASP, 8 runs (24 to 40 atoms): 187 to 1,914 s each on 32 vCPUs (AMD EPYC, Intel Xeon)."]}